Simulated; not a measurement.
{"material": "I4/mmm Sr₄P₂O(001) on I-42m Zr₃GeO₈(001)", "family": "junctions of semiconductors and insulators", "design": {"substrate": "Zr3GeO8", "film": "Sr4P2O", "fit": 1}, "method": "One abrupt interface between two stoichiometric slabs in vacuum, at 0 K, with the film strained to the substrate. Indices are on the axes of each space group's standard setting. Each crystal was relaxed beforehand in r²SCAN+rVV10 in VASP. The learned potential PET-MAD ranked its faces and endings, and with D3 chose the arrangement, and but for magnetic metals and some other magnets set the film's thinning and inner displacements and each slab's far face, which DFT holds as they are. r²SCAN+rVV10 in our DFT code (PAW, 480 eV, dipole correction) relaxed up to 6 Å on each side of the interface, and the same atoms of each slab alone, for up to three pairs of endings. The values are those of the pair with the highest work of separation less the cost of its two cuts, which is the potential's less what the bare slabs gain in DFT. Band edges are those of the unstrained bulk crystals in HSE06, plus any spin–orbit shift from r²SCAN in VASP, lined up by the atoms' potentials in each slab's middle, and followed to the interface along any field there.", "check_against_measurements": {"summary": "The valence offsets were compared with published measurements on 103 pairs, whatever face was measured, and the conduction offsets on 40, many of them derived from measured gaps. They were 0.91 and 0.93 eV off (root mean square). Half of the valence offsets were within 0.38 eV, but 19 missed by over 1 eV, and the worst by 3.9 eV. Sorted afterwards, those with a face that is said to be made neutral by a partly filled plane, or with a warning of a field, did no better than predicting no change, and those with a gap of over 6 eV were about 1.2 eV off. The work and the dipole are unchecked. About a fifth of the library was added after this comparison: most of its magnets, ordered alloys and semimetals, every crystal of over 24 atoms, and those with Pr, Nd or a noble gas.", "properties": {"valence offset": {"bar": "missed, with a mean error in a change of 0.92 eV, against a bar of 0.35 and 1.76 for predicting no change", "least_change_taken_as_resolved": "0.95 eV"}, "conduction offset": {"bar": "missed, with a mean error in a change of 0.70 eV, against a bar of 0.35 and 1.42 for predicting no change", "least_change_taken_as_resolved": "0.95 eV"}}}, "known_limit": "Our DFT code often warns that a k-mesh, which is shifted off Γ, lacks the crystal's symmetry. For 107 bulk crystals with that warning, the HSE06 gaps were within 0.1 eV of VASP's. Its effect on the slabs is untested.", "warnings": ["Nothing tests how far the two crystals would react in time, or whether this interface could be grown. Other faces, endings or oxygen contents can give very different values."], "substrate": {"formula": "Zr3GeO8", "space_group": "I-42m", "lattice_lengths_A": [5.009, 5.009, 10.454], "face": "(001)", "cells_in_the_ending": 1, "outer_planes_before_relaxing": "O₂, Zr₂ at 1.0 Å, O₂ at 1.9 Å, O₂ at 2.6 Å", "on_the_relaxed_bare_face": "each element's outermost atom lies at a depth of 0.0 Å for O, 0.9 Å for Zr and 3.6 Å for Ge", "hse06_gap_eV": 5.72, "r2scan_rvv10_gap_without_spin_orbit_coupling_eV": 4.58, "spin_orbit_coupling_included": true, "bare_ionisation_energy_eV": 8.82, "bare_electron_affinity_eV": 3.11}, "film": {"formula": "Sr4P2O", "space_group": "I4/mmm", "lattice_lengths_A": [4.796, 4.796, 15.947], "face": "(001)", "cells_in_the_ending": 1, "outer_planes_before_relaxing": "Sr, P at 0.6 Å, Sr₂O at 2.8 Å", "on_the_relaxed_bare_face": "each element's outermost atom lies at a depth of 0.0 Å for Sr, 0.5 Å for P and 2.5 Å for O", "note": "The lattice lengths are the unstrained crystal's, and the bare levels the strained film's.", "hse06_gap_eV": 1.91, "r2scan_rvv10_gap_without_spin_orbit_coupling_eV": 1.52, "spin_orbit_coupling_included": true, "bare_ionisation_energy_eV": 4.04, "bare_electron_affinity_eV": 2.13}, "fit": "1 cell of Sr₄P₂O(001) on 1 of Zr₃GeO₈(001), with [100] along [100], in 25.1 Å² and 69 atoms; the film is strained by +4.4% and +4.4% in the plane and −2.0% along its normal", "values": {"valence_offset_eV": 2.78, "conduction_offset_eV": -1.02, "work_of_separation_J_per_m2": 1.09, "shortest_distance_across_A": 2.5, "interface_dipole_eV": -2.0, "alignment": "straddling (type I), with the lower conduction edge in Sr₄P₂O and the higher valence edge in Sr₄P₂O"}, "standard_errors": {"work_of_separation_J_per_m2": 0.02, "valence_offset_eV": 0.05, "conduction_offset_eV": 0.05, "interface_dipole_eV": 0.13, "shortest_distance_across_A": 0.02}, "definitions": {"valence_offset_eV": "The film's valence edge less the substrate's.", "conduction_offset_eV": "The film's conduction edge less the substrate's.", "work_of_separation_J_per_m2": "The energy to part the interface into two relaxed slabs, with the film still strained.", "shortest_distance_across_A": "The shortest distance between an atom of the substrate and one of the film.", "interface_dipole_eV": "How far joining raises the film's levels against the substrate's, from where a common vacuum level puts them.", "standard_errors": "Rough allowances for tied endings, a field in a slab, charge in r²SCAN's bands or a semimetal's gap on the k-mesh. They aren't statistical, and leave out the method's own error."}, "search": ["the learned potential PET-MAD, with D3's dispersion, relaxed 32 placings of 2 pairs of endings, and has a work of separation of 1.26 J/m² for this one", "Zr₃GeO₈ ends, before relaxing and in one cell of its face, in O₂, Zr₂ at 1.0 Å, O₂ at 1.9 Å, O₂ at 2.6 Å", "Sr₄P₂O ends, before relaxing and in one cell of its face, in Sr, P at 0.6 Å, Sr₂O at 2.8 Å"], "other_endings": ["in the same DFT with Zr₃GeO₈ ending in O₂, ZrGe at 0.9 Å, O₂ at 1.9 Å, O₂ at 2.6 Å, which ranks 0.03 J/m² behind: valence offset +2.89 eV, conduction offset −0.92 eV, dipole −1.74 eV and work of separation 1.06 J/m², with a bare ionisation energy of 8.66 eV for Zr₃GeO₈ and Sr–O nearest across (its joined cell's furthest atom, of Sr, moved 0.22 Å)", "another pair of endings ties with the first, in this ranking or in the potential's alone, so its values could have come first"], "bonding": "shortest distance across 2.50 Å (Sr–O, the film's atom first); contacts within 1.17 times their covalent radii and 0.7 Å of both atoms' shortest: Sr–O 8.0 per nm² at 2.50 Å, P–Zr 4.0 per nm² at 2.91 Å", "structure": {"cell_A": [[5.009, 0.0, 0.0], [0.0, 5.009, 0.0], [0.0, 0.0, 57.6]], "symbols": "O O Zr Ge O O O O Zr Zr O O O O Zr Ge O O O O Zr Zr O O O O Zr Ge O O O O Zr Zr O O O O Zr Ge O O O O Zr Zr O O Sr P Sr Sr O P Sr Sr P Sr Sr O P Sr Sr P Sr Sr O P Sr", "substrate_atoms": 48, "positions_from_the_learned_potential_A": [[3.66, 3.67, 7.22], [1.33, 1.34, 7.22], [5.0, 0.0, 8.16], [2.5, 2.51, 7.93], [3.58, 1.42, 8.89], [1.42, 3.58, 8.89], [0.96, 0.97, 9.83], [4.04, 4.04, 9.82], [5.01, 2.51, 10.72], [2.5, 0.0, 10.72], [3.48, 1.53, 11.65], [1.53, 3.48, 11.64], [1.07, 1.07, 12.41], [3.94, 3.94, 12.41], [2.5, 2.5, 13.35], [0.0, 0.0, 13.35], [1.07, 3.94, 14.28], [3.94, 1.07, 14.28], [3.49, 3.49, 15.01], [1.52, 1.52, 15.01], [2.5, 0.0, 15.96], [0.0, 2.5, 15.96], [0.99, 4.02, 16.91], [4.02, 0.99, 16.91], [3.57, 3.57, 17.64], [1.44, 1.44, 17.64], [0.0, 0.0, 18.57], [2.5, 2.5, 18.57], [3.57, 1.44, 19.51], [1.44, 3.57, 19.51], [0.99, 0.99, 20.23], [4.02, 4.02, 20.23], [0.0, 2.5, 21.19], [2.5, 0.0, 21.19], [3.47, 1.51, 22.15], [1.54, 3.5, 22.15], [1.02, 1.17, 22.93], [3.99, 3.84, 22.93], [2.51, 2.5, 23.83], [0.0, 5.01, 23.78], [1.25, 4.09, 24.64], [3.76, 0.92, 24.64], [3.68, 3.35, 25.73], [1.34, 1.65, 25.73], [2.51, 5.01, 26.16], [0.0, 2.5, 26.99], [1.32, 4.06, 27.48], [3.7, 0.94, 27.47], [2.51, 0.01, 50.38], [5.0, 2.5, 49.82], [2.51, 2.5, 47.75], [0.0, 5.0, 47.75], [2.51, 5.0, 47.83], [0.0, 2.5, 45.62], [2.5, 5.01, 44.98], [0.0, 2.5, 42.63], [2.5, 5.01, 41.98], [5.01, 5.01, 39.89], [2.51, 2.5, 39.89], [0.0, 2.5, 39.89], [2.5, 5.01, 37.81], [0.0, 2.5, 37.16], [2.51, 5.01, 34.81], [0.0, 2.5, 34.16], [2.5, 2.5, 32.07], [0.0, 5.01, 32.07], [2.51, 5.01, 32.17], [5.0, 2.51, 29.99], [2.52, 5.0, 29.44]], "relaxed_positions_A": [[3.66, 3.67, 7.22], [1.33, 1.34, 7.22], [5.0, 0.0, 8.16], [2.5, 2.51, 7.93], [3.58, 1.42, 8.89], [1.42, 3.58, 8.89], [0.96, 0.97, 9.83], [4.04, 4.04, 9.82], [5.01, 2.51, 10.72], [2.5, 0.0, 10.72], [3.48, 1.53, 11.65], [1.53, 3.48, 11.64], [1.07, 1.07, 12.41], [3.94, 3.94, 12.41], [2.5, 2.5, 13.35], [0.0, 0.0, 13.35], [1.07, 3.94, 14.28], [3.94, 1.07, 14.28], [3.49, 3.49, 15.01], [1.52, 1.52, 15.01], [2.5, 0.0, 15.96], [0.0, 2.5, 15.96], [0.99, 4.02, 16.91], [4.02, 0.99, 16.91], [3.57, 3.57, 17.64], [1.44, 1.44, 17.64], [0.0, 0.0, 18.57], [2.5, 2.5, 18.57], [3.57, 1.44, 19.51], [1.44, 3.57, 19.51], [0.99, 0.99, 20.23], [4.02, 4.02, 20.23], [0.0, 2.5, 21.19], [2.5, 0.0, 21.19], [3.47, 1.51, 22.12], [1.54, 3.5, 22.12], [1.02, 1.15, 22.9], [3.99, 3.85, 22.9], [2.51, 2.5, 23.84], [0.0, 5.01, 23.77], [1.25, 4.08, 24.61], [3.76, 0.93, 24.61], [3.67, 3.35, 25.7], [1.34, 1.65, 25.7], [2.51, 5.01, 26.16], [0.0, 2.5, 26.98], [1.31, 4.07, 27.44], [3.7, 0.94, 27.44], [2.51, 0.01, 50.31], [5.0, 2.5, 49.75], [2.51, 2.5, 47.68], [0.0, 5.01, 47.68], [2.51, 5.01, 47.76], [0.0, 2.5, 45.55], [2.51, 5.01, 44.91], [0.0, 2.5, 42.56], [2.51, 5.01, 41.91], [5.01, 5.01, 39.82], [2.51, 2.5, 39.82], [0.0, 2.5, 39.82], [2.51, 5.01, 37.74], [0.0, 2.5, 37.09], [2.51, 5.01, 34.74], [0.0, 2.5, 34.09], [2.51, 2.5, 32.04], [0.0, 5.01, 32.04], [2.51, 5.01, 32.08], [5.01, 2.5, 29.89], [2.51, 5.01, 29.43]], "largest_force_eV_per_A": 0.06}, "run_times": ["structure search with the learned potential PET-MAD and D3 (69 atoms): 173 s on 16 vCPUs (Intel Xeon).", "r²SCAN+rVV10 potentials and edges of a bulk crystal in our DFT code, 2 runs (7 to 12 atoms): 6 to 9 s each on 16 vCPUs (AMD EPYC, Intel Xeon).", "HSE06 band edges of a bulk crystal in our DFT code, 2 runs (7 to 12 atoms): 9 to 13 s each on 16 vCPUs (AMD EPYC).", "r²SCAN+rVV10 relaxation of a slab in our DFT code, 5 runs (21 to 69 atoms): 33 to 307 s each on 16 vCPUs (AMD EPYC, Intel Xeon).", "r²SCAN+rVV10 single point of a slab in our DFT code, 5 runs (21 to 69 atoms): 9 to 106 s each on 16 vCPUs (AMD EPYC, Intel Xeon)."]}